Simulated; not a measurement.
{"series": "Wet etching by H₃O⁺ (hydrolysis), with 3 further water molecules: Si–NHSiH₃, with NH₂ or CH₃ on the centre", "what_changes": "the number of CH₃ groups on the centre", "about": "These values are gathered from the members' own records, and the series may have further members that aren't given here. A pair of members is compared in the methods that have both. The methods disagree on it if two put it in opposite orders, each by more than any stated margin, and it's otherwise too close to tell if one is within that margin. Signs are counted likewise. A percentage is null where the mean size is within the margin. Agreement between methods doesn't show that they're right.", "quantities": [{"quantity": "the free-energy barrier at 25 °C, in kJ/mol, as the largest rise from the separate reactants, their complex or an intermediate", "methods_and_checks": ["Each cluster is a free molecule, whose name gives the bond that breaks after a dash, or as atoms 1 and 2 of its SMILES, and one step's rate isn't a film's etch rate. The functionals' values are def2-TZVPD single points by PySCF 2.15.1, in SMD water unless another continuum is named, on B3LYP-D4's structures, which a learned potential proposed, and with B3LYP-D4's vibrations. Any CCSD(T) is Psi4 1.11's DLPNO, with MP2's correction to the basis limit and ωB97M-V's solvation. The separate reactants are the cluster alone, and the etchant with its waters, each at 1 mol/L but for water, which is pure. Every method's barrier is along the path whose top is the lowest found by ωB97M-V, though it may start from a minimum beside that path, and every method's highest free energy is on that same path, which needn't be the lowest by the other methods. These calculations missed their check against measurements. ωB97M-V's barriers are 13 kJ/mol (17%) off on average for molecules in water, and order 49 of 53 clearly different pairs rightly, but its differences are about as far off as the measured ones are large. Against films' etch rates it's 27 kJ/mol (30%) off for Si, Ge and their compounds, and 44 (54%) too low for metals' oxides. It orders only 24 of 35 clear pairs of films rightly, and wrongly makes nitride faster than silica in dilute HF, and Ge slower than Si in H₂O₂.", "Water's own path also runs in such a bath, so a barrier above water's doesn't mean that this etchant slows the step."]}, {"quantity": "the path's highest free energy above the separate reactants at 25 °C, in kJ/mol", "methods_and_checks": ["Each cluster is a free molecule, whose name gives the bond that breaks after a dash, or as atoms 1 and 2 of its SMILES, and one step's rate isn't a film's etch rate. The functionals' values are def2-TZVPD single points by PySCF 2.15.1, in SMD water unless another continuum is named, on B3LYP-D4's structures, which a learned potential proposed, and with B3LYP-D4's vibrations. Any CCSD(T) is Psi4 1.11's DLPNO, with MP2's correction to the basis limit and ωB97M-V's solvation. The separate reactants are the cluster alone, and the etchant with its waters, each at 1 mol/L but for water, which is pure. Every method's barrier is along the path whose top is the lowest found by ωB97M-V, though it may start from a minimum beside that path, and every method's highest free energy is on that same path, which needn't be the lowest by the other methods. These calculations missed their check against measurements. ωB97M-V's barriers are 13 kJ/mol (17%) off on average for molecules in water, and order 49 of 53 clearly different pairs rightly, but its differences are about as far off as the measured ones are large. Against films' etch rates it's 27 kJ/mol (30%) off for Si, Ge and their compounds, and 44 (54%) too low for metals' oxides. It orders only 24 of 35 clear pairs of films rightly, and wrongly makes nitride faster than silica in dilute HF, and Ge slower than Si in H₂O₂.", "Water's own path also runs in such a bath, so a barrier above water's doesn't mean that this etchant slows the step."], "members": [{"member": "Si(NH₂)₃–NHSiH₃", "ωB97M-V": 1.2, "PBE0-D3(BJ)": -4.2, "r²SCAN-D4": -4.4, "LC-ωPBE-D3(BJ)": -4.1, "CCSD(T)": 5.3, "ωB97M-V in C-PCM": 1.7}, {"member": "Si(CH₃)(NH₂)₂–NHSiH₃", "ωB97M-V": 7.5, "PBE0-D3(BJ)": -3.8, "r²SCAN-D4": -5.8, "LC-ωPBE-D3(BJ)": 1.3, "ωB97M-V in C-PCM": 5.6}, {"member": "Si(CH₃)₂(NH₂)–NHSiH₃", "ωB97M-V": 20.5, "PBE0-D3(BJ)": 17.4, "r²SCAN-D4": 10.0, "LC-ωPBE-D3(BJ)": 20.3, "ωB97M-V in C-PCM": 23.5}, {"member": "Si(CH₃)₃–NHSiH₃", "ωB97M-V": 32.5, "PBE0-D3(BJ)": 39.3, "LC-ωPBE-D3(BJ)": 36.9, "ωB97M-V in C-PCM": 31.3}]}]}